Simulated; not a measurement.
{"formula": "Pm(OH)3", "space_group": "P6_3/m", "property": "band gap", "method": {"name": "HSE06, without phonons or spin–orbit coupling", "program": "our DFT code", "known_error": "In our tests on crystals other than halides to which it gave 4 to 6 eV, HSE06 missed 14 measured band gaps by 0.4 eV on average, nearly always too narrow, and 28 edges of absorption by as much, either way."}, "notes": ["Real 4f levels can lie within the gap, and absorb light below it.", "The remaining notes are on the crystal's structure and ground state.", "Pm is calculated as trivalent, with its 4f electrons held in the core, so their moment and levels are left out. Its PAW file is pslibrary's, regenerated with an added f projector that was set by agreement with VASP."], "caution": "The crystal's structure or ground state is in some doubt; see the notes after the results.", "structure": {"cell": {"a": 6.404, "c": 3.687}, "sites": [["Pm", "2c", "1/3", "2/3", 0.25], ["O", "6h", 0.3931, 0.0822, 0.25], ["H", "6h", 0.2754, 0.1337, 0.25]], "relaxed_in": "r²SCAN", "starting_structure": "a guess, made by putting other elements into another crystal's structure, and relaxing or resizing it with learned potentials"}, "values": {"band_gap_eV": 5.43, "gap_type": "direct", "valence_top_at": "Γ", "conduction_bottom_at": "Γ", "least_direct_gap_eV": 5.43}, "ground_state": {"method": "r²SCAN", "program": "our DFT code", "energy_above_hull_meV_per_atom": 0, "band_gap_eV": 4.31, "magnetic_order_without_4f_moments": "none"}, "notes_on_the_results": {"notes": ["The remaining notes are on the crystal's structure and ground state.", "Learned potentials relaxed some other structures of this formula and put them higher, and DFT didn't calculate them, so one may still be lower."]}, "run_times": {"this_property": ["Our DFT code, HSE06 single point with band energies (14 atoms, 45 k-points, bands at 1 k-point): 12 s on 16 vCPUs (Intel Xeon)."]}}